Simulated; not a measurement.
{"property": "how strain changes a point defect's energies", "host": "bixbyite In2O3", "formula": "In2O3", "defect": "Mg on a site of In paired with a vacancy of In", "symbol": "Mg_In–v_In", "method": "Plane-wave PAW DFT in our DFT code, in a supercell of 160 sites with one k-point away from Γ, Gaussian smearing of 0.01 eV and no symmetry, at 0 K and without vibrations, dispersion or spin–orbit coupling. Each charge starts from its own lowest site, structure and spin, which a search of many sites, rebonded shapes and random moves had found in r²SCAN and HSE06, without strain and with an older build. HSE06 relaxed the atoms to 0.005 eV/Å without strain, and to 0.01 at each strain of the series. DD-r²SCAN and r²SCAN each moved the atoms again, without strain. Each method has its own lattice and elastic constants, and its cutoff's middle is 510 eV in HSE06, 570 eV in DD-r²SCAN and 570 eV in r²SCAN. DD-r²SCAN is a dielectric-dependent global hybrid on r²SCAN, whose 23.2% of exact exchange is the inverse of r²SCAN's optical permittivity. Each relaxed cell was searched for lower electronic states, with an open shell's net spin held. A strained one starts from the unstrained structure and magnetic order, so another form may come lower under strain. Dipoles come from the stress less the perfect supercell's, averaged over the defect's own symmetry. Charged formation energies have Kumagai and Oba's correction, with r²SCAN's static permittivity and its slope in the strain. Their dipoles take the band edge's own slope, in place of the program's estimated offset.", "known_error": "Against measurements, and as a share of their mean size, HSE06 missed the volumes of 12 dopants in Si, Ge, GaAs and diamond by 20% on average, the pressure shifts of 16 levels in Si, Ge, GaAs and InP by 19%, and the traceless dipoles of 6 defects in Si and diamond by 26%, with every clear sign right. Most of those levels' shifts are largely the band's own. No other host was checked, and so no oxide or nitride.", "definitions": "Strain and stress are positive in tension. The conventional cell's a lies along x and its b in the plane of x and y, and tensors are listed as xx, yy, zz, yz, xz and xy. The elastic dipole is minus the formation energy's slope in the strain, with the atoms' chemical potentials fixed. The relaxation volume is that energy's slope in the pressure, where 1 Å³ is 6.24 meV/GPa. It's the crystal's change of volume at a fixed number of sites. An atom's listed neighbours are only its nearest, and may leave out bonds that are over about a tenth longer. So these volumes and the series leave out the new site that a vacancy's atom may take elsewhere, which its formation volume and enthalpy would include. A charged defect's values depend on where its electrons go, and have the Fermi level tied to the valence band's top unless they name the conduction band. Where a strain splits either edge, dipoles and slopes take its mean, while the series takes the highest valence state and the lowest conduction one. Under biaxial strain the crystal is a film on the named plane with a free face, and under uniaxial stress a bar along the named direction with free sides, both by linear elasticity. Slopes are for the printed orientation under each equivalent plane or direction. The series takes at each sign the one that lowers the energy most, as if the defect could turn. Each charge is oriented and turned by itself, so the difference of two charges' printed slopes needn't be a level's. The values hold only for the printed form and its copies under the host's symmetry. Any form on an unlike site or along an unlike bond wasn't strained, though it can lie close in energy and have slopes of the other sign.", "notes": ["At the charge -3: In the search this pair lay above its separated parts at every Fermi level, so it isn't bound, and would last only while they can't move.", "By the search it can also take the charge -4, +1 and +2, at which it wasn't strained.", "All the methods share a supercell and k-point that needn't have the host's symmetry. Where an unpaired electron has nearly equal orbitals to choose from, that can pick one or turn the dipole.", "In HSE06 the correction for the charge's images gives +3 Å³ of the relaxation volume of the charge -3, which is less sure for that."], "host_crystal": {"space_group": "Ia-3", "a_b_c_Å": {"HSE06": [10.139, 10.139, 10.139], "DD-r²SCAN": [10.079, 10.079, 10.079], "r²SCAN": [10.157, 10.157, 10.157]}, "volume_per_atom_Å3": {"HSE06": 13.03, "DD-r²SCAN": 12.8, "r²SCAN": 13.1}, "bulk_modulus_GPa": {"HSE06": 171, "DD-r²SCAN": 186, "r²SCAN": 169}, "elastic_constants_in_HSE06_GPa": {"C11": 260, "C12": 127, "C44": 67}, "band_gap_eV": {"HSE06": 2.64, "DD-r²SCAN": 3.67, "r²SCAN": 1.67}, "gap_under_pressure_meV_per_GPa": {"HSE06": 37.1, "DD-r²SCAN": 35.6, "r²SCAN": 33.7}, "dipole_to_add_per_unit_charge_for_the_conduction_band_in_HSE06_eV": [6.3, 6.3, 6.3, 0.0, 0.0, 0.0]}, "states": [{"charge": 0, "net_spin_μB": 2, "structure_in_HSE06": {"point_group_within_0.04_Å": "1", "in_words": "One Mg has 5 O at 1.99 to 2.15 Å, and lies 0.25 Å from a site of In, which in the perfect crystal has 6 neighbours at a mean 2.18 Å. One O lies between the sites, with 1 O at 1.19 Å. A site of O, which in the perfect crystal has 4 neighbours at a mean 2.18 Å, is empty, with 3 In at 2.35 to 2.48 Å from its middle. A site of In, which in the perfect crystal has 6 neighbours at a mean 2.19 Å, is empty, with 1 O at 1.44 Å and 4 O at 2.35 to 2.43 Å from its middle. The host's other largest moves are O by 0.88 Å. The largest moments, in μB, are 0.93 on O and 0.93 on O.", "nearest_atoms_Å": ["Mg -0.28 -1.58 -2.42", "O 0.02 0.24 0.69", "O -0.69 0.16 -0.25", "O 0.63 -2.82 -3.68", "O -1.74 -0.48 -3.43", "O 0.98 -0.09 -3.18", "O 1.04 -2.38 -0.92", "O -1.71 -2.67 -1.24", "O -1.91 2.59 -1.01", "In 1.92 1.19 2.90", "O 1.20 2.62 1.62", "In -0.39 -1.57 3.00", "O -1.80 2.31 2.04", "O 1.10 2.32 -1.43", "In 2.36 -1.61 0.51"]}, "Bader_charges_and_volumes_in_HSE06": "Mg +1.75 e and 5.2 Å³; O -0.04 e and 13.1 Å³; the perfect host's In +1.97 e and 12.1 Å³; the perfect host's O -1.32 e and 13.6 Å³", "elastic_dipole_eV": {"HSE06": [3.0, -0.6, 0.3, 0.1, -2.7, 0.1], "DD-r²SCAN": [2.5, -1.3, -0.3, 0.3, -3.0, 0.2], "r²SCAN": [0.9, -2.4, -1.7, 0.2, -3.1, 0.0]}, "relaxation_volume_Å3": {"HSE06": 0.8, "DD-r²SCAN": 0.3, "r²SCAN": -1.0}, "slopes_of_the_formation_energy": {"meV_per_%_of_biaxial_strain": {"(0 0 1)": {"HSE06": -20, "DD-r²SCAN": -15, "r²SCAN": -3}, "(0 1 0)": {"HSE06": -40, "DD-r²SCAN": -35, "r²SCAN": -16}, "(1 0 0)": {"HSE06": 32, "DD-r²SCAN": 41, "r²SCAN": 50}}, "meV_per_%_of_strain_under_uniaxial_stress": {"[1 1 0]": {"HSE06": -8, "DD-r²SCAN": -7, "r²SCAN": -1}, "[1 -1 0]": {"HSE06": -5, "DD-r²SCAN": -3, "r²SCAN": -1}, "[1 0 -1]": {"HSE06": -49, "DD-r²SCAN": -52, "r²SCAN": -46}, "[1 0 1]": {"HSE06": 22, "DD-r²SCAN": 27, "r²SCAN": 35}, "[0 1 -1]": {"HSE06": 12, "DD-r²SCAN": 18, "r²SCAN": 20}, "[0 1 1]": {"HSE06": 9, "DD-r²SCAN": 10, "r²SCAN": 14}}}}, {"charge": -1, "net_spin_μB": 1, "structure_in_HSE06": {"point_group_within_0.04_Å": "1", "in_words": "One Mg has 5 O at 2.05 to 2.15 Å, and lies 0.16 Å from a site of In, which in the perfect crystal has 6 neighbours at a mean 2.18 Å. A site of In, which in the perfect crystal has 6 neighbours at a mean 2.19 Å, is empty, with 2 O at 1.89 to 1.91 Å and 4 O at 2.37 to 2.47 Å from its middle. The host's other largest moves are O by 0.89 Å and O by 0.84 Å. The largest moments, in μB, are 0.50 on O and 0.44 on O.", "nearest_atoms_Å": ["Mg 0.05 -1.49 -1.31", "O -0.47 -0.30 0.84", "O 0.39 -0.29 1.82", "O 0.92 -2.76 -2.66", "O 1.30 -0.03 -2.17", "O 1.38 -2.41 0.07", "O -1.43 -0.42 -2.41", "O -1.38 -2.68 -0.25", "O -1.61 2.69 -0.01", "O 1.50 2.71 2.63", "O -1.52 2.40 3.07", "O 1.43 2.41 -0.45"]}, "Bader_charges_and_volumes_in_HSE06": "Mg +1.76 e and 5.1 Å³", "elastic_dipole_eV": {"HSE06": [-1.4, 0.6, -3.7, 0.4, -4.6, 0.0], "DD-r²SCAN": [-2.0, 0.1, -4.4, 0.5, -5.1, 0.0], "r²SCAN": [-2.9, -1.0, -5.1, 0.4, -4.7, -0.1]}, "relaxation_volume_Å3": {"HSE06": -1.4, "DD-r²SCAN": -1.8, "r²SCAN": -2.8}, "relaxation_volume_with_the_Fermi_level_at_the_conduction_band_Å3": {"HSE06": -7.3, "DD-r²SCAN": -7.5, "r²SCAN": -8.2}, "slopes_of_the_formation_energy": {"meV_per_%_of_biaxial_strain": {"(0 0 1)": {"HSE06": -28, "DD-r²SCAN": -25, "r²SCAN": -13}, "(0 1 0)": {"HSE06": 57, "DD-r²SCAN": 65, "r²SCAN": 70}, "(1 0 0)": {"HSE06": 17, "DD-r²SCAN": 23, "r²SCAN": 32}}, "meV_per_%_of_strain_under_uniaxial_stress": {"[1 1 0], [1 -1 0]": {"HSE06": -9, "DD-r²SCAN": -9, "r²SCAN": -4}, "[1 0 -1]": {"HSE06": -42, "DD-r²SCAN": -44, "r²SCAN": -39}, "[1 0 1]": {"HSE06": 80, "DD-r²SCAN": 89, "r²SCAN": 86}, "[0 1 -1]": {"HSE06": 11, "DD-r²SCAN": 15, "r²SCAN": 17}, "[0 1 1]": {"HSE06": 0, "DD-r²SCAN": 1, "r²SCAN": 5}}}}, {"charge": -3, "net_spin_μB": 1, "structure_in_HSE06": {"point_group_within_0.04_Å": "1", "in_words": "One Mg has 6 O at 2.06 to 2.25 Å, and lies on a site of In, which in the perfect crystal has 6 neighbours at a mean 2.19 Å. A site of In, which in the perfect crystal has 6 neighbours at a mean 2.18 Å, is empty, with 6 O at 2.43 to 2.52 Å from its middle. The host's other largest moves are O by 0.35 Å and O by 0.30 Å. The largest moments, in μB, are 0.85 on O.", "nearest_atoms_Å": ["Mg -0.03 1.47 -1.30", "O 1.13 0.04 -0.39", "O -0.94 -0.10 -2.33", "O -1.38 2.65 -2.44", "O -1.30 2.19 0.28", "O 1.37 2.19 -2.80", "O 1.47 2.56 -0.04", "O 1.51 -3.01 0.15", "O 1.62 -0.32 2.75", "O -1.55 -2.62 -0.16", "O -1.43 0.14 2.47", "O -1.13 -2.94 2.91"]}, "Bader_charges_and_volumes_in_HSE06": "Mg +1.76 e and 5.0 Å³", "elastic_dipole_eV": {"HSE06": [5.5, 5.1, 6.9, -1.6, 1.6, -1.5], "DD-r²SCAN": [5.4, 5.1, 6.8, -1.9, 1.9, -1.8], "r²SCAN": [3.7, 2.7, 4.9, -2.0, 1.7, -1.6]}, "relaxation_volume_Å3": {"HSE06": 5.5, "DD-r²SCAN": 4.9, "r²SCAN": 3.6}, "relaxation_volume_with_the_Fermi_level_at_the_conduction_band_Å3": {"HSE06": -12.4, "DD-r²SCAN": -12.1, "r²SCAN": -12.6}, "slopes_of_the_formation_energy": {"meV_per_%_of_biaxial_strain": {"(0 0 1)": {"HSE06": -39, "DD-r²SCAN": -35, "r²SCAN": -15}, "(0 1 0)": {"HSE06": -75, "DD-r²SCAN": -70, "r²SCAN": -59}, "(1 0 0)": {"HSE06": -66, "DD-r²SCAN": -64, "r²SCAN": -39}}, "meV_per_%_of_strain_under_uniaxial_stress": {"[1 1 0]": {"HSE06": 7, "DD-r²SCAN": 11, "r²SCAN": 16}, "[1 -1 0]": {"HSE06": -33, "DD-r²SCAN": -36, "r²SCAN": -26}, "[1 0 -1]": {"HSE06": -4, "DD-r²SCAN": 1, "r²SCAN": 2}, "[1 0 1]": {"HSE06": -47, "DD-r²SCAN": -50, "r²SCAN": -42}, "[0 1 -1]": {"HSE06": -43, "DD-r²SCAN": -47, "r²SCAN": -40}, "[0 1 1]": {"HSE06": -1, "DD-r²SCAN": 2, "r²SCAN": 13}}}}], "levels": [{"transition": "(0/-1)", "above_the_valence_band_eV": {"HSE06": 1.57, "DD-r²SCAN": 1.97, "r²SCAN": 0.85}, "growth_of_its_distance_from_the_valence_band_meV_per_GPa": {"HSE06": -14, "DD-r²SCAN": -13, "r²SCAN": -11}, "growth_of_its_distance_from_the_conduction_band_meV_per_GPa": {"HSE06": 51, "DD-r²SCAN": 49, "r²SCAN": 45}}, {"transition": "(-1/-3)", "notes": ["These charges' lowest forms are different centres, on unlike sites, along unlike axes or with their parts exchanged. So this level and its shifts hold only if the defect can move from one to the other.", "In r²SCAN it lies outside the gap."], "above_the_valence_band_eV": {"HSE06": 2.57, "DD-r²SCAN": 2.91, "r²SCAN": 1.72}, "growth_of_its_distance_from_the_valence_band_meV_per_GPa": {"HSE06": 21, "DD-r²SCAN": 21, "r²SCAN": 20}, "growth_of_its_distance_from_the_conduction_band_meV_per_GPa": {"HSE06": 16, "DD-r²SCAN": 14, "r²SCAN": 14}}], "agreement_of_the_methods": "Each of the defect's volumes and slopes has 3 methods. Of the 32 that aren't close to zero, they differ on the sign of 2 (the volume of the charge 0 and the uniaxial slope for the charge -3 on [0 1 1]), and their range is a median 35% of the largest size. They agree on the order of the charges' volumes. With r²SCAN in VASP at 600 eV, on the same lattice, elastic constants and k-points, the relaxation volume of the charge 0 is -1.2 Å³ against -1.0, which differs by 2% of the host's volume per atom. Its dipole's components change by up to 0.2 eV and its principal values by 0.3, of at most 3.7.", "series_in_HSE06": {"hydrostatic_pressure": {"volume_change_%": [-1.5, 0.0, 1.5], "pressure_GPa": [2.66, 0.0, -2.47], "band_gap_eV": [2.734, 2.637, 2.543], "charge_0": {"change_in_formation_energy_meV": [1, 0, -26], "mean_distance_from_Mg_to_its_5_nearest_O_Å": [2.078, 2.094, 2.11], "mean_distance_from_an_empty_site_of_In_to_its_neighbours_less_any_that_has_left_its_site_Å": [2.17, 2.196, 2.22]}, "charge_-1": {"change_in_formation_energy_meV": [-36, 0, 10], "mean_distance_from_Mg_to_its_5_nearest_O_Å": [2.095, 2.111, 2.127], "mean_distance_from_an_empty_site_of_In_to_its_neighbours_Å": [2.218, 2.247, 2.275]}, "charge_-3": {"change_in_formation_energy_meV": [78, 0, -102], "mean_distance_from_Mg_to_its_6_nearest_O_Å": [2.126, 2.14, 2.155], "mean_distance_from_an_empty_site_of_In_to_its_neighbours_Å": [2.427, 2.46, 2.492]}, "(0/-1)_above_the_valence_band_eV": [1.535, 1.572, 1.607], "(-1/-3)_between_different_centres_above_the_valence_band_eV": [2.628, 2.571, 2.515]}, "biaxial_strain_on_(0 0 1)_unless_another_is_named": {"strain_%": [-2.0, -1.0, 0.0, 1.0, 2.0], "stress_GPa": [-5.54, -2.7, 0.0, 2.56, 4.99], "volume_change_per_unit_strain": 1.02, "band_gap_eV": [2.72, 2.685, 2.637, 2.558, 2.467], "rise_of_the_valence_top_beyond_its_mean_slope_meV": [38, 15, 0, 13, 33], "charge_0": {"plane": ["(1 0 0)", "(1 0 0)", null, "(0 1 0)", "(0 1 0)"], "change_in_formation_energy_meV": [-158, -55, 0, -57, -147], "mean_distance_from_Mg_to_its_5_nearest_O_Å": [2.071, 2.082, 2.094, 2.106, 2.12], "mean_distance_from_an_empty_site_of_In_to_its_neighbours_less_any_that_has_left_its_site_Å": [2.16, 2.178, 2.196, 2.209, 2.222]}, "charge_-1": {"plane": ["(0 1 0)", "(0 1 0)", null, "(0 0 1)", "(0 0 1)"], "change_in_formation_energy_meV": [-214, -88, 0, -59, -162], "mean_distance_from_Mg_to_its_5_nearest_O_Å": [2.09, 2.1, 2.111, 2.121, 2.132], "mean_distance_from_an_empty_site_of_In_to_its_neighbours_Å": [2.24, 2.243, 2.247, 2.276, 2.306]}, "charge_-3": {"plane": ["(0 0 1)", "(0 0 1)", null, "(0 1 0)", "(0 1 0)"], "change_in_formation_energy_meV": [-108, -23, 0, -133, -322], "mean_distance_from_Mg_to_its_6_nearest_O_Å": [2.12, 2.13, 2.14, 2.151, 2.163], "mean_distance_from_an_empty_site_of_In_to_its_neighbours_Å": [2.417, 2.438, 2.46, 2.48, 2.501]}, "(0/-1)_above_the_valence_band_eV": [1.516, 1.539, 1.572, 1.569, 1.557], "(-1/-3)_between_different_centres_above_the_valence_band_eV": [2.624, 2.603, 2.571, 2.534, 2.491], "notes": ["At +2%, (-1/-3) lies in the conduction band, so the charge -3 isn't stable in the gap there, though the supercell holds it."]}, "uniaxial_stress_along_[1 1 0]_unless_another_is_named": {"strain_%": [-1.0, 0.0, 1.0], "stress_GPa": [-1.81, 0.0, 1.74], "volume_change_per_unit_strain": 0.35, "band_gap_eV": [2.654, 2.637, 2.612], "rise_of_the_valence_top_beyond_its_mean_slope_meV": [5, 0, 3], "charge_0": {"direction": ["[1 0 1]", null, "[1 0 -1]"], "change_in_formation_energy_meV": [-28, 0, -55], "mean_distance_from_Mg_to_its_5_nearest_O_Å": [2.089, 2.094, 2.097], "mean_distance_from_an_empty_site_of_In_to_its_neighbours_less_any_that_has_left_its_site_Å": [2.191, 2.196, 2.2]}, "charge_-1": {"direction": ["[1 0 1]", null, "[1 0 -1]"], "change_in_formation_energy_meV": [-91, 0, -49], "mean_distance_from_Mg_to_its_5_nearest_O_Å": [2.105, 2.111, 2.113], "mean_distance_from_an_empty_site_of_In_to_its_neighbours_Å": [2.246, 2.247, 2.249]}, "charge_-3": {"direction": ["[1 1 0]", null, "[1 0 1]"], "change_in_formation_energy_meV": [-30, 0, -63], "mean_distance_from_Mg_to_its_6_nearest_O_Å": [2.137, 2.14, 2.146], "mean_distance_from_an_empty_site_of_In_to_its_neighbours_Å": [2.453, 2.46, 2.467]}, "(0/-1)_above_the_valence_band_eV": [1.509, 1.572, 1.577], "(-1/-3)_between_different_centres_above_the_valence_band_eV": [2.601, 2.571, 2.564]}}, "run_times": ["HSE06 relaxation and search for lower states of the perfect supercell, in our DFT code (160 atoms): 33 s on one H200.", "HSE06 relaxation and search for lower states, in our DFT code, 3 runs (159 atoms): 44 to 51 s each on one H100.", "HSE06 relaxations and searches for lower states under strain of the perfect supercell, in our DFT code (160 atoms): 53 s on one H100.", "HSE06 relaxations and searches for lower states under strain of the perfect supercell, in our DFT code, 6 runs (160 atoms): 62 to 116 s each on one H200.", "HSE06 relaxations and searches for lower states under strain, in our DFT code, 3 runs (159 atoms): 248 to 288 s each on one H100.", "DD-r²SCAN relaxation and search for lower states of the perfect supercell, in our DFT code (160 atoms): 50 s on one H100.", "DD-r²SCAN relaxation and search for lower states, in our DFT code, 3 runs (159 atoms): 53 to 61 s each on one H100.", "r²SCAN relaxation and search for lower states of the perfect supercell, in our DFT code (160 atoms): 91 s on 16 vCPUs (AMD EPYC).", "r²SCAN relaxation and search for lower states, in our DFT code, 3 runs (159 atoms): 547 to 642 s each on 16 vCPUs (AMD EPYC, Intel Xeon)."]}